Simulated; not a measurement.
{"property": "local vibrational modes of a defect", "host": "wurtzite AlN", "formula": "AlN", "defect": "Sc on a site of Al paired with an interstitial N", "symbol": "Sc_Al–N_i", "charge": "+2", "space_group_of_the_host": "P6_3mc", "series": ["Local modes of an interstitial N paired with another defect, in wurtzite AlN", "Local modes of Sc_Al–N_i in wurtzite AlN, by charge", "Local modes of Sc_Al–N_i(+2) across hosts"], "method": "Every value is calculated by DFT, and not measured, in the plane-wave PAW program VASP 6.6.1, and is in the meta-GGA r²SCAN unless it's under another method's name. The cell has 72 sites, on the lattice of r²SCAN in our DFT code, with one mean-value k-point, a cutoff of 500 eV and the PAW files Al, N_GW_new and Sc_sv_GW. Its charge has a uniform background, and its forces no correction for that. Each run began with a rough one in PBEsol, from neutral atoms, whose mismatch in charge can set off a BRMIX warning there. The form and spin that it starts from were the lowest at this charge in HSE06, in a search of many sites, shapes and spins in our DFT code, on an earlier build, in which this charge is stable for some Fermi levels. That leaves out states whose carrier spreads into the host's bands. Such a search misses a lower form in about 4% of cases. r²SCAN relaxed that start, and moved the light atom (N#1) by ±0.02 Å along three axes. The other force constants began as the perfect supercell's in r²SCAN, with guessed springs for new bonds. Those that a local mode needs were then calculated, by further moves along it, until at least 95% of it lay along calculated moves. That analysis is by our own code. To compare methods, the screened hybrid HSE06 and the GGAs PBEsol and RPBE were each set to relax the defect in that cell, and to move it there along the highest of those modes, up to three (only the highest of a degenerate set), allowing for a small change in their shape. All keep that one lattice. Each method's own would change its values. There is no dispersion term, spin–orbit coupling, temperature or zero-point expansion of the lattice.", "lab_check": "For modes of heavier atoms, r²SCAN passed a check against 45 measured lines in semiconductors, with none in an oxide. It found no mode for one. Its harmonic values of the rest were 2.0% off on average and 9% at worst, and its changes between defects in one host were 8% off, with the right sign in 269 of the 270 that were over 3%. HSE06 was about 2% off, and PBEsol and RPBE 3 to 4% too low. Over both H and heavier atoms, 45 isotope shifts were 4.6% off. Most of the measured lines were read in abstracts, reviews and tables, and no mode in a gap of the host's bands was among them.", "known_error": "In 95 defects in oxides, nitrides and other crystals with wide gaps, a cell of about twice this size changed local modes by 0.5% on average and 2.6% at most, but for one that relaxed otherwise. A 2×2×2 k-mesh changed those of about 120 defects by 0.2% on average and 3% at most. Harder PAW files at 950 eV changed 115 defects' modes by 0.5% on average and 7% at most. Moving every atom changed three defects' by at most 0.2%. A mode near a band's edge can count as local in one cell and not in another, and one can be missed if it's weakly localised, above all in a gap, or if it lies mostly on a displaced neighbour. Under 1,000 cm⁻¹ HSE06's values, which come from its forces, are now and then rough. ", "definitions": "A local mode here lies outside the perfect crystal's phonon bands (over 1% above their top, or in a gap and 2.5% clear of them), and has at least 30% of its kinetic energy on the light atoms and their neighbours. The defect's other atoms may have modes of their own, which are given apart, and only where they were calculated and lie over 2% above the bands. The point group is that of the atoms within about 3 Å of the defect, to 0.05 Å. Modes that it makes degenerate are given as one, at their mean, since the cell's shape and its k-points can split them, and can lower the point group too. Wavenumbers are harmonic unless they're called anharmonic, and are for each element's commonest isotope. Whether a mode shows in infrared absorption or Raman scattering isn't calculated. A light atom's force constants and own wavenumbers are with every other atom held, along its three principal axes, and aren't lines of a spectrum. Its quartiles are those of the wavenumbers among which its kinetic energy along that axis is shared once all atoms move. Inside the host's bands these are rough, since they rest mostly on the perfect crystal's force constants, and are no sharp lines. A small v is a vacancy.", "notes": ["In the search this charge was not stable in r²SCAN, so it may not occur in equilibrium."], "structure_in_r²SCAN": {"shape": "One Sc lies 0.51 Å from a 4-fold site of Al, with 6 N at 2.00 to 2.43 Å. One N lies 0.63 Å from a 4-fold site of N, with 1 N at 1.19 Å, 1 Al at 1.91 Å and 1 Sc at 2.28 Å. Those two atoms are 2.28 Å apart. Of the host's other atoms, these have drawn apart: N–Al from 1.89 to 2.87 Å.", "point_group": "C1, but within 0.15 Å of Cs", "atoms_Å": {"N#1": "0.000 0.000 0.000", "N#2": "-0.535 1.060 0.026", "Al#3": "-0.253 -1.651 0.919", "Sc#4": "-0.281 0.531 -2.203"}, "largest_force_left_eV/Å": 0.004}, "electrons_in_r²SCAN": {"net_spin_μB": 1, "moments_in_the_atoms'_spheres_μB": {"N#1": 0.3, "N#2": 0.29}, "least_gap_within_one_spin_at_the_k_point_eV": 1.13, "energies_of_other_net_spins_above_it_unrelaxed_eV": {"3 μB": 1.82}}, "top_of_the_host's_phonon_bands_in_r²SCAN": "898 cm⁻¹, from the force constants of a perfect cell of 160 sites. Those lack the long-range field of the longest longitudinal optical waves, which may lie higher, or in a gap. Without that field a gap among the optical bands can also close, and a mode in it then isn't listed.", "local_modes": [{"r²SCAN_wavenumber_cm⁻¹": 1839, "degeneracy": 1, "lies": "105% above the host's phonon bands", "motion": "It mainly stretches N#2–N#1.", "shares_of_its_kinetic_energy": {"N#1": 0.5, "N#2": 0.49}, "moves_for_a_longest_of_1": {"N#1": "0.43 -0.90 0.00", "N#2": "-0.48 0.87 0.04"}, "changes_of_bonds_with_those_moves": {"N#1–N#2": 1.99, "N#1–Al#3": -0.73, "N#1–Sc#4": 0.28}, "direction_of_N#1's_move": "90° from the c axis", "isotopes_in_r²SCAN": [{"change": "¹⁵N in place of ¹⁴N at N#1", "wavenumber_cm⁻¹": 1808, "shift_cm⁻¹": -30.9}, {"change": "¹⁵N in place of ¹⁴N at N#2", "wavenumber_cm⁻¹": 1809, "shift_cm⁻¹": -30.5}], "by_method_cm⁻¹": {"r²SCAN": 1839, "HSE06": 1996, "PBEsol": 1758, "RPBE": 1751}, "methods'_range_as_%_of_their_mean": 13.3}], "light_atoms_in_r²SCAN": [{"atom": "N#1", "neighbours_Å": {"N#2": 1.188, "Al#3": 1.907, "Sc#4": 2.283}, "principal_axes": [{"axis": "-0.42 0.91 -0.03", "force_constant_eV/Å²": 92.1, "own_wavenumber_cm⁻¹": 1337, "quartiles_cm⁻¹": [350, 1840, 1840]}, {"axis": "-0.33 -0.12 0.94", "force_constant_eV/Å²": 7.87, "own_wavenumber_cm⁻¹": 391, "quartiles_cm⁻¹": [250, 340, 500]}, {"axis": "0.84 0.40 0.35", "force_constant_eV/Å²": 2.68, "own_wavenumber_cm⁻¹": 228, "quartiles_cm⁻¹": [150, 190, 220]}]}], "bonds_by_method_Å": {"N#1–N#2": {"r²SCAN": 1.188, "HSE06": 1.171, "PBEsol": 1.201, "RPBE": 1.204}}, "host_crystal": {"primitive_cell_Å": ["3.1071 0.0000 0.0000", "-1.5536 2.6908 0.0000", "0.0000 0.0000 4.9789"], "supercell_matrices": {"72 sites": [[-3, -1, -1], [3, 1, -1], [0, -3, 1]]}}, "run_times": ["r²SCAN relaxation, force constants and local modes, in VASP, in the small cell (73 atoms): 1,636 s on 16 vCPUs (Intel Xeon).", "HSE06 relaxation and displacements, in VASP, in the small cell (73 atoms): 1,798 s on 32 vCPUs (AMD EPYC).", "PBEsol relaxation and displacements, in VASP, in the small cell (73 atoms): 480 s on 16 vCPUs (AMD EPYC).", "RPBE relaxation and displacements, in VASP, in the small cell (73 atoms): 422 s on 16 vCPUs (AMD EPYC).", "r²SCAN single point at another spin, in VASP, in the small cell (73 atoms): 321 s on 16 vCPUs (Intel Xeon)."]}